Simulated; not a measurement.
{"title": "Diffusion of Sb through Mo₃Si, as an interstitial", "series": ["Guests in Mo₃Si, between the sites", "Sb in silicides, between the sites"], "method": "Plane-wave PAW DFT in our DFT code, in a neutral periodic cell of the ideal crystal, of fixed size, at 0 K, with no zero-point energy or spin–orbit coupling. The learned potential PET-MAD-S 1.6 proposed starting structures, and gives none of the values. r²SCAN relaxed them with quicker settings: a 2×2×2 k-mesh, a smearing of 0.2 eV, coarser grids, larger cores for a host's late metals, and plane waves that fade out around 390 eV. r²SCAN's energies are single points at those structures, on a 5×5×5 mesh (interpolated from a coarser one) with that cutoff at 450 eV and a search for lower electronic and magnetic states, and are extrapolated from a smearing of 0.1 eV to none. PBEsol, RPBE and optB86b-vdW gave single points on the coarse mesh, with spin only where r²SCAN has moments and with those structures stretched to each one's own lattice, and take r²SCAN's correction for the mesh.", "search": "The potential found 20 forms and tried 88 paths between them. r²SCAN then made 30 relaxations, screened the saddles that could matter by single points, and made 17 climbing-image elastic bands, from bent starts. No saddle's vibrations were calculated. The search lets the guest push out a host atom that stays near, but adds no other defect to the ideal crystal. This is diffusion through the perfect lattice, while in a real film grain boundaries are often much faster.", "definitions": "The migration barrier is the highest saddle of the lowest path found on which the guest can travel without end, over the defect's lowest form. The highest saddle over the guest's own element is the solution energy plus the barrier. The guest comes from rhombohedral Sb. A relaxation volume is by how much the defect would swell a free crystal, and directions are on the conventional cell's three axes.", "known_errors": "Interstitials' barriers in compounds haven't been checked against measurements. In tests, a final mesh 1.6 times as dense moved 9 barriers by 0.01 eV on average (0.4% of their size, and 0.03 eV at most), and 21 vacancies' formation energies by 0.03 eV on average (1.4% of their size, and 0.13 eV at most). Cells of twice the size moved 14 barriers by 0.09 eV on average (3.0% of their size, and 0.39 eV at most), and 12 vacancies' formation energies by 0.07 eV on average (2.3% of their size, and 0.29 eV at most). VASP in our DFT code's place moved 7 barriers by 0.01 eV on average (0.3% of their size, and 0.02 eV at most), and 4 vacancies' formation energies by 0.01 eV on average (0.3% of their size, and 0.02 eV at most). The search can miss a lower path or form. Of 53 routes that a test searched again, twice as hard and with other potentials, 4 ended with a saddle or a resting form over 0.1 eV lower, and 2 with one that much higher, by up to 23% of the barrier. ", "host": {"name": "Mo₃Si", "structure": "Cr₃Si type (A15)", "space_group": "Pm-3n (223)", "r²SCAN lattice constants, Å": [4.884, 4.884, 4.884], "r²SCAN bulk modulus, GPa": 264, "supercell": "128 sites, at least 13.81 Å from their images", "formation energy, eV per atom": {"r²SCAN": -0.33, "PBEsol": -0.37, "RPBE": -0.31, "optB86b-vdW": -0.31}, "r²SCAN mean Bader charges, e": {"Mo": 0.21, "Si": -0.62}, "r²SCAN chemical potentials, in eV from the pure elements'": {"Mo-rich": {"Mo": 0.0, "Si": -1.32}, "Si-rich": {"Mo": -0.44, "Si": 0.0}}}, "values": {"migration barrier, eV": {"r²SCAN": 3.15, "PBEsol": 3.08, "RPBE": 2.95, "optB86b-vdW": 3.01}, "solution energy, eV": {"r²SCAN": 7.83, "PBEsol": 7.59, "RPBE": 7.3, "optB86b-vdW": 7.43}, "highest saddle over the guest's own element, eV": {"r²SCAN": 10.98, "PBEsol": 10.67, "RPBE": 10.25, "optB86b-vdW": 10.44}, "directions": "That barrier is for travel in all three dimensions.", "with the guest never resting on a host atom's site": {"lowest such form over the lowest of all, eV": {"r²SCAN": 2.03, "PBEsol": 1.92, "RPBE": 1.83, "optB86b-vdW": 1.87}, "migration barrier from that form, eV": {"r²SCAN": 1.12, "PBEsol": 1.16, "RPBE": 1.12, "optB86b-vdW": 1.13}}, "agreement": "r²SCAN, PBEsol, RPBE and optB86b-vdW put the migration barrier from 2.95 to 3.15 eV, a spread of 6% of r²SCAN's value."}, "rates": {"about": "Each is log₁₀ of a rate in s⁻¹, as ν exp(−E/kT) with that functional's energy. ν is 2.8 THz, the frequency in a sine-shaped well of the limiting hop's r²SCAN height, length and mass. That leaves out the entropy and the number of equivalent hops, which can add two or more decades, and an error of 0.1 eV is 0.75 decades at 400 °C.", "one interstitial's passages over the highest saddle": {"100 °C": {"r²SCAN": -30.2, "PBEsol": -29.1, "RPBE": -27.4, "optB86b-vdW": -28.2}, "400 °C": {"r²SCAN": -11.2, "PBEsol": -10.6, "RPBE": -9.7, "optB86b-vdW": -10.1}, "800 °C": {"r²SCAN": -2.4, "PBEsol": -2.0, "RPBE": -1.4, "optB86b-vdW": -1.7}}}, "the lowest form, in r²SCAN": {"form": "The guest is on a site of Si, 0.05 Å from its centre. Empty or shared site: Mo (4.4 Å from the guest). An atom of Si (4.1 Å from the guest) lies off the sites, 2.29 Å from an atom of Mo. An atom of Mo (5.0 Å from the guest) lies off the sites, 2.29 Å from an atom of Si.", "guest's nearest atoms' distances, Å": {"Mo": [2.77, 2.78, 2.79, 2.8, 2.8, 2.81, 2.81, 2.81, 2.82, 2.82, 2.83, 2.84]}, "guest's Bader charge, e": -0.57, "guest's Bader volume, Å³": 18.5, "guest's moment, μB": 0.0, "relaxation volume, Å³": 28.4, "atoms around the guest (x y z from it, Å)": "Mo 0.00 -1.24 2.48; Mo 1.32 2.44 -0.13; Mo -2.51 -0.08 1.21; Mo -2.50 -0.03 -1.26; Mo 2.53 -0.04 1.20; Mo 0.01 1.19 -2.54; Mo -1.22 2.53 0.08; Mo 1.23 -2.53 -0.03; Mo -1.23 -2.53 -0.03; Mo 2.52 -0.05 -1.27; Mo 0.01 -1.28 -2.52; Mo 0.06 1.27 2.54"}, "the highest saddle, in r²SCAN": {"on a hop in which": "an atom of Mo moves 2.36 Å and the guest moves 1.01 Å", "guest's nearest atoms' distances, Å": {"Si": [2.41, 2.98, 2.98], "Mo": [2.43, 2.58, 2.58, 2.58, 2.69, 2.76, 2.76]}, "guest's Bader charge, e": -0.59, "guest's Bader volume, Å³": 17.4, "guest's moment, μB": 0.0, "relaxation volume, Å³": 33.0, "atoms around the guest (x y z from it, Å)": "Si -1.95 0.00 -1.42; Mo 2.43 0.00 0.13; Mo -1.69 1.28 1.46; Mo -1.69 -1.28 1.46; Mo 1.01 0.00 -2.38; Mo 0.95 0.00 2.52; Mo -0.35 2.49 -1.13; Mo -0.35 -2.50 -1.13; Si 0.95 2.48 1.36; Si 0.95 -2.48 1.36; Mo 2.13 2.49 -1.15; Mo 2.13 -2.49 -1.15"}, "path": {"about": "Energies here are r²SCAN's with the quicker settings, over form A, which is the lowest with the final ones. These hops can be repeated without end, and each round advances the guest by 2.44 Å along [0 0 1] on average.", "forms": {"A": {"energy, eV": 0.0, "form": "The guest is on a site of Si, 0.05 Å from its centre. Empty or shared site: Mo (4.4 Å from the guest). An atom of Si (4.1 Å from the guest) lies off the sites, 2.29 Å from an atom of Mo. An atom of Mo (5.0 Å from the guest) lies off the sites, 2.29 Å from an atom of Si."}, "B": {"energy, eV": 2.02, "form": "The guest lies off the sites, 0.75 Å from the nearest. Empty or shared site: Mo (0.7 Å from the guest). An atom of Mo (2.5 Å from the guest) lies off the sites, 2.3 Å from an atom of Mo."}}, "hops": [{"from": "B", "to": "B", "in which": "an atom of Mo moves 2.36 Å and the guest moves 1.01 Å", "top, eV": 3.12}, {"from": "B", "to": "B", "in which": "the guest moves 1.7 Å, an atom of Mo moves 1.53 Å and an atom of Mo moves 1.52 Å", "top, eV": 3.05}]}, "run_times": ["r²SCAN relaxation of the perfect supercell, in our DFT code (128 atoms): 153 s on 16 vCPUs (Intel Xeon).", "r²SCAN single points at the full cutoff, on the fine mesh with a search for lower electronic states, and on the coarse mesh, in our DFT code, 6 runs (128 to 129 atoms): 40 to 45 s each on one H100.", "single points in PBEsol, RPBE, optB86b-vdW, in our DFT code, 2 runs (128 to 129 atoms): 12 to 37 s each on one H100.", "relaxations of a reference crystal or molecule in each functional, in our DFT code, 8 runs (1 to 8 atoms): 5 to 57 s each on 8 vCPUs (AMD EPYC).", "a search for forms and paths with the learned potential PET-MAD-S 1.6, which only proposes structures, 2 runs (129 atoms): 1,822 to 2,721 s each on 8 vCPUs (AMD EPYC, Intel Xeon).", "a stretch of the search for the lowest path, which is many r²SCAN relaxations and elastic bands, in our DFT code (129 atoms): 785 s on one H100."]}